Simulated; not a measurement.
{"material": "Cmcm ZrSi₂(001) on P-3m1 MgBe₂N₂(10-11)", "family": "metals on semiconductors and insulators", "design": {"substrate": "MgBe2N2", "film": "ZrSi2", "fit": 1}, "method": "One abrupt interface between two stoichiometric slabs in vacuum, at 0 K, with the film strained to the substrate. Indices are on the axes of each space group's standard setting. Each crystal was relaxed beforehand in r²SCAN+rVV10 in VASP. The learned potential PET-MAD ranked its faces and endings, and with D3 chose the arrangement, and but for magnetic metals and some other magnets set the film's thinning and inner displacements and each slab's far face, which DFT holds as they are. r²SCAN+rVV10 in our DFT code (PAW, 480 eV, dipole correction) relaxed up to 6 Å on each side of the interface, and the same atoms of each slab alone, for up to three pairs of endings. The values are those of the pair with the highest work of separation less the cost of its two cuts, which is the potential's less what the bare slabs gain in DFT. Band edges are those of the unstrained bulk crystals in HSE06, plus any spin–orbit shift from r²SCAN in VASP, lined up by the atoms' potentials in each slab's middle, and followed to the interface along any field there.", "check_against_measurements": {"summary": "The barriers were compared with published measurements on 249 pairs, whatever face was measured and with a pair's two barriers related by its measured gap, and were 0.45 eV off for electrons and 0.53 for holes (root mean square), with the largest misses on wide gaps. Their differences between two substrates under one metal beat predicting none, though for electrons only narrowly without the gaps of over 5 eV, but those between two metals on one substrate didn't: they were 0.44 eV off against 0.38, though 70% of those measured at 0.2 eV or more had the right sign. The works were compared with those of 62 pairs, mostly from liquid drops on ceramics or glass and then raised by 28% (the median by which the solid metals' calculated surface energies exceed their liquids' measured surface tensions), and were 0.76 J/m² too high on average, most of all on nitrides, SiC and diamond, and their differences were worse than predicting none (1.04 against 0.54 J/m²). The dipole is unchecked. Where two metals' barriers were calculated to differ by 0.65 eV or more, the measured difference was typically a third of that, so a ranking of metals is the calculation's, and may not hold in real contacts. The 25 electron barriers that were calculated at 0.6 eV or less, with 1.5 eV or more for holes, were 0.5 eV too low on average. About a fifth of the library was added after this comparison: most of its magnets, ordered alloys and semimetals, every crystal of over 24 atoms, and those with Pr, Nd or a noble gas. Eleven electron barriers with those metals, seven of them Cr's, were then 0.77 eV off, or 0.43 without Cr on BN, which was 2.2 eV too low. Three more were stopped unfinished.", "properties": {"electron barrier": {"bar": "missed, with an error in a change of substrate of 0.63 eV, against a bar of 0.40 and 1.31 for predicting no change", "least_change_taken_as_resolved": "0.65 eV"}, "hole barrier": {"bar": "missed, with an error in a change of substrate of 0.80 eV, against a bar of 0.40 and 1.71 for predicting no change", "least_change_taken_as_resolved": "0.8 eV"}}, "failed": {"a barrier's change between two metals on one substrate": "an error of 0.44 eV, against a bar of 0.40 and 0.38 for predicting no change", "work of separation": "an error in a change of 1.04 J/m², against a bar of 0.45 and 0.54 for predicting no change"}}, "known_limit": "Against measurements of liquid metals on crystals with a gap, this method's works of separation did worse than predicting no change. They are those of ideal, clean faces, and can be many times the measured ones, above all on diamond, SiC and nitrides.", "warnings": ["Nothing tests how far the two crystals would react in time, or whether this interface could be grown. Other faces, endings or oxygen contents can give very different values."], "substrate": {"formula": "MgBe2N2", "space_group": "P-3m1", "lattice_lengths_A": [2.937, 2.937, 5.053], "face": "(10-11)", "cells_in_the_ending": 1, "outer_planes_before_relaxing": "Be, MgN₂ at 0.7 Å, Be at 1.3 Å, Be at 2.3 Å", "on_the_relaxed_bare_face": "each element's outermost atom lies at a depth of 0.0 Å for Be, 0.3 Å for N and 0.4 Å for Mg", "hse06_gap_eV": 5.43, "r2scan_rvv10_gap_without_spin_orbit_coupling_eV": 4.77, "spin_orbit_coupling_included": false, "bare_ionisation_energy_eV": 4.78, "bare_electron_affinity_eV": -0.65}, "film": {"formula": "ZrSi2", "space_group": "Cmcm", "lattice_lengths_A": [3.682, 14.811, 3.664], "face": "(001)", "cells_in_the_ending": 1, "outer_planes_before_relaxing": "ZrSi₂, ZrSi₂ at 1.8 Å", "on_the_relaxed_bare_face": "each element's outermost atom lies at a depth of 0.0 Å for Si and 0.2 Å for Zr", "note": "The lattice lengths are the unstrained crystal's, and the bare levels the strained film's.", "bare_work_function_eV": 4.42}, "fit": "3 cells of ZrSi₂(001) on 5 of MgBe₂N₂(10-11), with [3-10] along [4-51-3], in 83.1 Å² and 238 atoms; the film is strained by +2.4% and −0.9% in the plane and −0.5% along its normal", "values": {"electron_barrier_eV": 4.14, "hole_barrier_eV": 1.29, "work_of_separation_J_per_m2": 0.69, "shortest_distance_across_A": 2.48, "interface_dipole_eV": 0.93}, "standard_errors": {}, "definitions": {"electron_barrier_eV": "The substrate's conduction edge less the Fermi level.", "hole_barrier_eV": "The Fermi level less the substrate's valence edge.", "work_of_separation_J_per_m2": "The energy to part the interface into two relaxed slabs, with the film still strained.", "shortest_distance_across_A": "The shortest distance between an atom of the substrate and one of the film.", "interface_dipole_eV": "How far joining raises the film's levels against the substrate's, from where a common vacuum level puts them."}, "search": ["the learned potential PET-MAD, with D3's dispersion, relaxed 32 placings, and has a work of separation of 0.94 J/m² for this one", "MgBe₂N₂ ends, before relaxing and in one cell of its face, in Be, MgN₂ at 0.7 Å, Be at 1.3 Å, Be at 2.3 Å", "ZrSi₂ ends, before relaxing and in one cell of its face, in ZrSi₂, ZrSi₂ at 1.8 Å"], "other_endings": [], "bonding": "shortest distance across 2.48 Å (Si–Be, the film's atom first); contacts within 1.17 times their covalent radii and 0.7 Å of both atoms' shortest: Zr–N 2.4 per nm² at 2.59–2.84 Å, Zr–Be 4.8 per nm² at 2.73–3.09 Å, Si–Mg 1.2 per nm² at 2.76 Å, Zr–Mg 3.6 per nm² at 3.13–3.56 Å", "structure": {"cell_A": [[-7.343, -5.657, 0.0], [7.343, -5.657, 0.0], [0.0, 0.0, 40.96]], "symbols": "Be N Mg N Be Be N Mg N Be Be N Mg N Be Be N Mg N Be Be N Mg N Be Be N Mg N Be Be N Mg N Be Be N Mg N Be Be N Mg N Be Be N Mg N Be Be N Mg N Be Be N Mg N Be Be N Mg N Be Be N Mg N Be Be N Mg N Be Be N Mg N Be Be N Mg N Be Be N Mg N Be Be N Mg N Be Be N Mg N Be Be N Mg N Be Be N Mg N Be Be N Mg N Be Be N Mg N Be Be N Mg N Be Be N Mg N Be Be N Mg N Be Be N Mg N Be Be N Mg N Be Be N Mg N Be Be N Mg N Be Be N Mg N Be Be N Mg N Be Be N Mg N Be Be N Mg N Be Zr Si Si Zr Si Si Zr Si Si Zr Si Si Zr Si Si Zr Si Si Zr Si Si Zr Si Si Zr Si Si Zr Si Si Zr Si Si Zr Si Si Zr Si Si Zr Si Si Zr Si Si Zr Si Si Zr Si Si Zr Si Si Zr Si Si Zr Si Si Zr Si Si", "substrate_atoms": 175, "positions_from_the_learned_potential_A": [[-4.41, -3.62, 6.51], [-2.94, -2.84, 6.8], [2.94, -6.8, 6.88], [-4.41, -5.19, 7.11], [-2.94, -4.46, 7.66], [-2.94, -2.49, 8.55], [2.94, -7.35, 9.09], [4.41, -5.72, 9.23], [-2.94, -4.08, 9.38], [2.94, -8.93, 9.9], [2.94, -7.01, 10.82], [4.41, -6.2, 11.36], [-2.94, -4.57, 11.49], [2.94, -8.6, 11.62], [4.41, -7.79, 12.16], [4.41, -5.87, 13.09], [-2.94, -5.06, 13.63], [-4.41, -3.43, 13.76], [4.41, -7.46, 13.89], [2.94, -6.65, 14.43], [-2.94, -4.73, 15.36], [-4.41, -3.92, 15.9], [-2.94, -2.29, 16.03], [2.94, -6.32, 16.16], [-4.41, -5.51, 16.7], [-4.41, -3.58, 17.62], [-2.93, -2.81, 18.14], [2.93, -6.78, 18.26], [-4.4, -5.17, 18.44], [-2.94, -4.38, 18.95], [-2.92, -2.4, 19.84], [2.93, -7.31, 20.27], [-4.48, -5.67, 20.71], [-2.99, -3.93, 20.81], [2.86, -8.82, 20.88], [-1.47, -3.62, 6.51], [-0.0, -2.84, 6.8], [-1.47, -1.14, 6.88], [-1.47, -5.19, 7.11], [-0.0, -4.46, 7.66], [-0.0, -2.49, 8.55], [-1.47, -1.7, 9.09], [0.0, -0.06, 9.23], [-0.0, -4.08, 9.38], [-1.47, -3.28, 9.9], [-1.47, -1.36, 10.82], [0.0, -0.55, 11.36], [0.0, -4.57, 11.49], [-1.47, -2.95, 11.62], [0.0, -2.14, 12.16], [-0.0, -0.21, 13.09], [0.0, -5.06, 13.63], [-1.47, -3.43, 13.76], [-0.0, -1.8, 13.89], [5.87, -6.65, 14.43], [-0.0, -4.73, 15.36], [-1.47, -3.92, 15.9], [0.0, -2.29, 16.03], [5.87, -6.32, 16.16], [-1.47, -5.51, 16.7], [-1.46, -3.59, 17.63], [0.01, -2.79, 18.14], [-1.43, -1.14, 18.28], [-1.49, -5.17, 18.45], [0.0, -4.38, 19.0], [0.03, -2.44, 19.87], [-1.44, -1.66, 20.34], [-1.46, -5.71, 20.76], [-0.01, -4.02, 20.69], [-1.45, -3.17, 21.14], [1.47, -3.62, 6.51], [2.94, -2.84, 6.8], [1.47, -1.14, 6.88], [1.47, -5.19, 7.11], [2.94, -4.46, 7.66], [2.94, -2.49, 8.55], [1.47, -1.7, 9.09], [-4.41, -5.72, 9.23], [2.94, -4.08, 9.38], [1.47, -3.28, 9.9], [1.47, -1.36, 10.82], [-4.41, -6.2, 11.36], [2.94, -4.57, 11.49], [1.47, -2.95, 11.62], [-4.41, -7.79, 12.16], [-4.41, -5.87, 13.09], [2.94, -5.06, 13.63], [1.47, -3.43, 13.76], [-4.41, -7.46, 13.89], [-5.87, -6.65, 14.43], [2.94, -4.73, 15.36], [1.47, -3.92, 15.9], [2.94, -2.29, 16.03], [-5.87, -6.32, 16.16], [1.47, -5.51, 16.7], [1.47, -3.6, 17.65], [2.95, -2.79, 18.21], [1.47, -1.16, 18.33], [1.47, -5.17, 18.42], [2.94, -4.4, 18.99], [2.93, -2.43, 19.96], [1.47, -1.69, 20.42], [1.46, -5.77, 20.77], [2.98, -4.13, 20.76], [1.45, -3.26, 21.22], [-0.0, -9.28, 6.51], [1.47, -8.49, 6.8], [-0.0, -6.8, 6.88], [-0.0, -10.85, 7.11], [1.47, -10.12, 7.66], [1.47, -8.15, 8.55], [-0.0, -7.35, 9.09], [1.47, -5.72, 9.23], [1.47, -9.74, 9.38], [-0.0, -8.93, 9.9], [-0.0, -7.01, 10.82], [1.47, -6.2, 11.36], [-5.87, -4.57, 11.49], [-0.0, -8.6, 11.62], [1.47, -7.79, 12.16], [1.47, -5.87, 13.09], [-5.87, -5.06, 13.63], [0.0, -9.09, 13.76], [1.47, -7.46, 13.89], [0.0, -6.65, 14.43], [-5.87, -4.73, 15.36], [0.0, -9.57, 15.9], [1.47, -7.94, 16.03], [-0.0, -6.32, 16.16], [0.0, -11.16, 16.7], [-0.0, -9.24, 17.61], [1.46, -8.43, 18.1], [-0.02, -6.78, 18.3], [0.01, -10.82, 18.39], [1.44, -10.04, 18.93], [1.43, -8.03, 19.77], [-0.01, -7.32, 20.36], [0.01, -0.09, 20.83], [1.45, -9.64, 20.61], [0.03, -8.87, 21.0], [4.4, -3.62, 6.51], [-1.47, -8.49, 6.8], [-2.94, -6.8, 6.88], [4.4, -5.19, 7.11], [-1.47, -10.12, 7.66], [-1.47, -8.15, 8.55], [-2.94, -7.35, 9.09], [-1.47, -5.72, 9.23], [-1.47, -9.74, 9.38], [-2.94, -8.93, 9.9], [-2.94, -7.01, 10.82], [-1.47, -6.2, 11.36], [5.87, -4.57, 11.49], [-2.94, -8.6, 11.62], [-1.47, -7.79, 12.16], [-1.47, -5.87, 13.09], [5.87, -5.06, 13.63], [4.41, -3.43, 13.76], [-1.47, -7.46, 13.89], [-2.94, -6.65, 14.43], [5.87, -4.73, 15.36], [4.41, -3.92, 15.9], [-1.47, -7.94, 16.03], [-2.94, -6.32, 16.16], [4.41, -5.51, 16.7], [4.4, -3.59, 17.65], [-1.49, -8.42, 18.16], [-2.95, -6.8, 18.33], [4.42, -5.18, 18.42], [-1.43, -10.03, 18.94], [-1.48, -8.08, 19.9], [-2.98, -7.33, 20.59], [4.45, -5.75, 20.53], [-1.41, -9.69, 20.64], [-2.88, -8.98, 21.2], [-3.61, -3.42, 34.22], [-1.58, -9.07, 34.45], [-5.67, -5.3, 34.13], [6.77, -5.3, 32.54], [-2.84, -5.3, 32.47], [1.57, -9.07, 32.51], [-3.65, -3.42, 30.64], [-1.29, -9.07, 30.67], [-5.77, -5.3, 30.62], [6.79, -5.3, 28.84], [-2.88, -5.3, 28.84], [1.57, -9.07, 28.84], [-3.64, -3.42, 27.03], [-1.32, -9.11, 26.99], [-5.77, -5.29, 27.03], [6.77, -5.31, 25.05], [-2.92, -5.36, 25.23], [1.65, -9.1, 25.08], [-3.44, -3.53, 23.36], [-1.61, -9.11, 23.28], [-5.64, -5.36, 23.48], [3.73, -5.3, 34.22], [-1.58, -5.3, 34.45], [1.68, -7.19, 34.13], [-0.58, -7.19, 32.54], [4.5, -7.19, 32.47], [1.57, -5.3, 32.51], [3.7, -5.3, 30.64], [-1.29, -5.3, 30.67], [1.57, -7.19, 30.62], [-0.56, -7.19, 28.84], [4.47, -7.19, 28.84], [1.57, -5.3, 28.84], [3.69, -5.3, 27.04], [-1.31, -5.31, 27.01], [1.59, -7.19, 27.06], [-0.55, -7.25, 25.18], [4.39, -7.17, 25.16], [1.54, -5.29, 25.21], [3.58, -5.2, 23.43], [-1.4, -5.36, 23.45], [1.66, -7.16, 23.55], [-3.61, -7.19, 34.22], [-1.58, -1.53, 34.45], [1.68, -3.42, 34.13], [-0.58, -3.42, 32.54], [-2.84, -9.07, 32.47], [1.57, -1.53, 32.51], [-3.65, -7.19, 30.64], [-1.29, -1.53, 30.67], [1.57, -3.42, 30.62], [-0.56, -3.42, 28.84], [-2.88, -9.07, 28.84], [1.57, -1.53, 28.84], [-3.64, -7.19, 27.07], [-1.35, -1.49, 26.98], [1.57, -3.42, 27.05], [-0.62, -3.36, 25.19], [-2.94, -9.04, 25.23], [1.63, -1.49, 25.17], [-3.52, -7.2, 23.32], [-1.69, -1.45, 23.15], [1.57, -3.35, 23.63]], "relaxed_positions_A": [[-4.41, -3.62, 6.51], [-2.94, -2.84, 6.8], [2.94, -6.8, 6.88], [-4.41, -5.19, 7.11], [-2.94, -4.46, 7.66], [-2.94, -2.49, 8.55], [2.94, -7.35, 9.09], [4.41, -5.72, 9.23], [-2.94, -4.08, 9.38], [2.94, -8.93, 9.9], [2.94, -7.01, 10.82], [4.41, -6.2, 11.36], [-2.94, -4.57, 11.49], [2.94, -8.6, 11.62], [4.41, -7.79, 12.16], [4.41, -5.87, 13.09], [-2.94, -5.06, 13.63], [-4.41, -3.43, 13.76], [4.41, -7.46, 13.89], [2.94, -6.65, 14.43], [-2.94, -4.73, 15.36], [-4.41, -3.92, 15.9], [-2.94, -2.29, 16.03], [2.94, -6.32, 16.16], [-4.41, -5.51, 16.7], [-4.41, -3.58, 17.62], [-2.93, -2.81, 18.17], [2.93, -6.79, 18.28], [-4.4, -5.17, 18.46], [-2.94, -4.38, 18.93], [-2.92, -2.4, 19.87], [2.93, -7.3, 20.31], [-4.48, -5.67, 20.72], [-2.99, -3.92, 20.89], [2.86, -8.83, 20.89], [-1.47, -3.62, 6.51], [-0.0, -2.84, 6.8], [-1.47, -1.14, 6.88], [-1.47, -5.19, 7.11], [-0.0, -4.46, 7.66], [-0.0, -2.49, 8.55], [-1.47, -1.7, 9.09], [0.0, -0.06, 9.23], [0.0, -4.08, 9.38], [-1.47, -3.28, 9.9], [-1.47, -1.36, 10.82], [0.0, -0.55, 11.36], [0.0, -4.57, 11.49], [-1.47, -2.95, 11.62], [0.0, -2.14, 12.16], [0.0, -0.21, 13.09], [0.0, -5.06, 13.63], [-1.47, -3.43, 13.76], [0.0, -1.8, 13.89], [5.87, -6.65, 14.43], [0.0, -4.73, 15.36], [-1.47, -3.92, 15.9], [0.0, -2.29, 16.03], [5.87, -6.32, 16.16], [-1.47, -5.51, 16.7], [-1.46, -3.59, 17.64], [0.01, -2.79, 18.16], [-1.44, -1.14, 18.29], [-1.49, -5.17, 18.46], [0.0, -4.38, 19.01], [0.03, -2.43, 19.88], [-1.44, -1.65, 20.37], [-1.46, -5.72, 20.77], [-0.01, -4.02, 20.72], [-1.44, -3.19, 21.12], [1.47, -3.62, 6.51], [2.94, -2.84, 6.8], [1.47, -1.14, 6.88], [1.47, -5.19, 7.11], [2.94, -4.46, 7.66], [2.94, -2.49, 8.55], [1.47, -1.7, 9.09], [-4.41, -5.72, 9.23], [2.94, -4.08, 9.38], [1.47, -3.28, 9.9], [1.47, -1.36, 10.82], [-4.41, -6.2, 11.36], [2.94, -4.57, 11.49], [1.47, -2.95, 11.62], [-4.41, -7.79, 12.16], [-4.41, -5.87, 13.09], [2.94, -5.06, 13.63], [1.47, -3.43, 13.76], [-4.41, -7.46, 13.89], [-5.87, -6.65, 14.43], [2.94, -4.73, 15.36], [1.47, -3.92, 15.9], [2.94, -2.29, 16.03], [-5.87, -6.32, 16.16], [1.47, -5.51, 16.7], [1.47, -3.6, 17.65], [2.95, -2.79, 18.23], [1.47, -1.15, 18.33], [1.47, -5.17, 18.44], [2.94, -4.39, 19.0], [2.93, -2.42, 19.98], [1.47, -1.68, 20.44], [1.46, -5.76, 20.75], [2.98, -4.12, 20.8], [1.44, -3.26, 21.21], [-0.0, -9.28, 6.51], [1.47, -8.49, 6.8], [-0.0, -6.8, 6.88], [-0.0, -10.85, 7.11], [1.47, -10.12, 7.66], [1.47, -8.15, 8.55], [-0.0, -7.35, 9.09], [1.47, -5.72, 9.23], [1.47, -9.74, 9.38], [-0.0, -8.93, 9.9], [0.0, -7.01, 10.82], [1.47, -6.2, 11.36], [-5.87, -4.57, 11.49], [0.0, -8.6, 11.62], [1.47, -7.79, 12.16], [1.47, -5.87, 13.09], [-5.87, -5.06, 13.63], [0.0, -9.09, 13.76], [1.47, -7.46, 13.89], [0.0, -6.65, 14.43], [-5.87, -4.73, 15.36], [0.0, -9.57, 15.9], [1.47, -7.94, 16.03], [0.0, -6.32, 16.16], [0.0, -11.16, 16.7], [-0.0, -9.24, 17.62], [1.46, -8.44, 18.12], [-0.02, -6.78, 18.3], [0.01, -10.82, 18.41], [1.45, -10.03, 18.95], [1.43, -8.03, 19.79], [-0.01, -7.32, 20.39], [0.01, -0.08, 20.77], [1.45, -9.64, 20.64], [0.03, -8.87, 21.02], [4.4, -3.62, 6.51], [-1.47, -8.49, 6.8], [-2.94, -6.8, 6.88], [4.4, -5.19, 7.11], [-1.47, -10.12, 7.66], [-1.47, -8.15, 8.55], [-2.94, -7.35, 9.09], [-1.47, -5.72, 9.23], [-1.47, -9.74, 9.38], [-2.94, -8.93, 9.9], [-2.94, -7.01, 10.82], [-1.47, -6.2, 11.36], [5.87, -4.57, 11.49], [-2.94, -8.6, 11.62], [-1.47, -7.79, 12.16], [-1.47, -5.87, 13.09], [5.87, -5.06, 13.63], [4.41, -3.43, 13.76], [-1.47, -7.46, 13.89], [-2.94, -6.65, 14.43], [5.87, -4.73, 15.36], [4.41, -3.92, 15.9], [-1.47, -7.94, 16.03], [-2.94, -6.32, 16.16], [4.41, -5.51, 16.7], [4.4, -3.59, 17.65], [-1.49, -8.42, 18.18], [-2.95, -6.8, 18.33], [4.41, -5.18, 18.43], [-1.44, -10.03, 18.95], [-1.47, -8.08, 19.91], [-2.98, -7.33, 20.63], [4.45, -5.75, 20.54], [-1.43, -9.69, 20.67], [-2.89, -8.97, 21.18], [-3.61, -3.39, 34.32], [-1.58, -9.04, 34.55], [-5.67, -5.28, 34.23], [6.76, -5.27, 32.65], [-2.85, -5.27, 32.57], [1.57, -9.04, 32.61], [-3.65, -3.39, 30.74], [-1.3, -9.04, 30.77], [-5.78, -5.28, 30.73], [6.78, -5.27, 28.94], [-2.88, -5.27, 28.94], [1.56, -9.04, 28.94], [-3.63, -3.39, 27.12], [-1.33, -9.07, 27.1], [-5.77, -5.26, 27.11], [6.76, -5.28, 25.16], [-2.91, -5.31, 25.29], [1.64, -9.07, 25.16], [-3.46, -3.48, 23.4], [-1.55, -9.08, 23.37], [-5.62, -5.33, 23.55], [3.73, -5.27, 34.32], [-1.58, -5.27, 34.55], [1.67, -7.16, 34.23], [-0.58, -7.16, 32.65], [4.49, -7.16, 32.57], [1.57, -5.27, 32.61], [3.69, -5.27, 30.74], [-1.3, -5.27, 30.77], [1.57, -7.16, 30.73], [-0.56, -7.16, 28.94], [4.46, -7.16, 28.94], [1.56, -5.27, 28.94], [3.71, -5.27, 27.13], [-1.33, -5.27, 27.1], [1.58, -7.16, 27.13], [-0.56, -7.2, 25.27], [4.4, -7.15, 25.25], [1.56, -5.25, 25.28], [3.64, -5.17, 23.5], [-1.39, -5.32, 23.5], [1.69, -7.11, 23.61], [-3.61, -7.16, 34.32], [-1.58, -1.5, 34.55], [1.67, -3.39, 34.23], [-0.58, -3.39, 32.65], [-2.85, -9.04, 32.57], [1.57, -1.5, 32.61], [-3.65, -7.16, 30.74], [-1.3, -1.5, 30.77], [1.57, -3.39, 30.73], [-0.56, -3.39, 28.94], [-2.88, -9.04, 28.94], [1.56, -1.5, 28.94], [-3.63, -7.16, 27.15], [-1.36, -1.48, 27.08], [1.57, -3.39, 27.13], [-0.61, -3.34, 25.26], [-2.91, -9.03, 25.31], [1.62, -1.47, 25.25], [-3.51, -7.18, 23.42], [-1.63, -1.43, 23.27], [1.61, -3.32, 23.68]], "largest_force_eV_per_A": 0.041}, "run_times": ["structure search with the learned potential PET-MAD and D3 (238 atoms): 422 s on 16 vCPUs (AMD EPYC).", "r²SCAN+rVV10 potentials and edges of a bulk crystal in our DFT code (5 atoms): 4 s on 16 vCPUs (AMD EPYC).", "HSE06 band edges of a bulk crystal in our DFT code (5 atoms): 5 s on 16 vCPUs (AMD EPYC).", "r²SCAN+rVV10 relaxation of a slab in our DFT code, 3 runs (63 to 238 atoms): 68 to 571 s each on 16 vCPUs (Intel Xeon).", "r²SCAN+rVV10 single point of a slab in our DFT code, 3 runs (63 to 238 atoms): 21 to 563 s each on 16 vCPUs (AMD EPYC, Intel Xeon)."]}